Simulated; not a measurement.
{"formula": "Zr6RuBr15", "space_group": "Im-3m", "property": "Bader charges", "method": {"name": "r²SCAN+rVV10, with Bader's analysis of the density", "program": "our DFT code", "known_error": "In our tests on over 100 crystals, our DFT code's and VASP's mean charges of an element differed by 0.01 e in the median, and by about 0.3 e at most, in perchlorates, where our DFT code's match a calculation with all the electrons."}, "notes": ["Sites are numbered by element in the order of the structure's list, and are given only where an element's atoms differ by 0.05 e or more.", "A Bader charge is not an oxidation state: in a salt it's usually smaller, and in an alloy it also counts how the atoms share the space.", "Our own script averages the atoms' charges, and gives any maximum of the density on a bond between two like atoms of a non-metal or metalloid to those atoms.", "Electrons between the atoms, as in an electride, count as an atom's unless the density has a maximum there.", "The remaining notes are on the crystal's structure and ground state.", "Without a U, r²SCAN+rVV10 can turn an insulating oxide or halide with moments into a metal.", "r²SCAN+rVV10 can give a metal moments that are too large, or that the real one lacks, and can choose the wrong order."], "caution": "The crystal's structure or ground state is in some doubt; see the notes after the results.", "structure": {"cell": {"a": 10.754}, "sites": [["Zr", "12e", 0.2384, 0, 0], ["Ru", "2a", 0, 0, 0], ["Br", "6b", 0, 0.5, 0.5], ["Br", "24h", 0, 0.2505, 0.2505]], "relaxed_in": "r²SCAN+rVV10", "starting_structure": "a guess, made by putting other elements into another crystal's structure, and relaxing or resizing it with learned potentials"}, "values": {"mean_charges_e": {"Zr": 1.95, "Ru": -2.29, "Br": -0.63}, "charges_of_unlike_sites_e": {"Br1": -0.67, "Br2": -0.62}, "mean_basin_volumes_Å3": {"Zr": 13.8, "Ru": 26.7, "Br": 34.1}}, "ground_state": {"method": "r²SCAN+rVV10", "program": "our DFT code", "energy_above_hull_meV_per_atom": 0, "magnetic_order": "ferromagnetic", "kind_of_order_is_decided_in_this_method": false}, "notes_on_the_results": {"notes": ["The remaining notes are on the crystal's structure and ground state.", "The magnetic order is undecided, since the lowest states are too close to rank with confidence.", "The ground state's Fermi level lies about 0.2 eV below a gap of about 1.0 eV, with 1 hole between them for every 22 atoms."]}, "run_times": {"this_property": ["Our DFT code, r²SCAN+rVV10 single point with Bader charges (22 atoms, 6×6×6 k-mesh, spin-polarised): 46 s on 16 vCPUs (Intel Xeon)."]}}